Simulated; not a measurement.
{"material": "Cmc2₁ Gd₃GaO₆(110) on C2/c SrSiO₃(11-1)", "family": "junctions of semiconductors and insulators", "design": {"substrate": "SrSiO3", "film": "Gd3GaO6", "fit": 1}, "method": "One abrupt interface between two stoichiometric slabs in vacuum, at 0 K, with the film strained to the substrate. Indices are on the axes of each space group's standard setting. Each crystal was relaxed beforehand in r²SCAN+rVV10 in VASP. The learned potential PET-MAD ranked its faces and endings, and with D3 chose the arrangement, and but for magnetic metals and some other magnets set the film's thinning and inner displacements and each slab's far face, which DFT holds as they are. r²SCAN+rVV10 in our DFT code (PAW, 480 eV, dipole correction) relaxed up to 6 Å on each side of the interface, and the same atoms of each slab alone, for up to three pairs of endings. The values are those of the pair with the highest work of separation less the cost of its two cuts, which is the potential's less what the bare slabs gain in DFT. Band edges are those of the unstrained bulk crystals in HSE06, plus any spin–orbit shift from r²SCAN in VASP, lined up by the atoms' potentials in each slab's middle, and followed to the interface along any field there.", "check_against_measurements": {"summary": "The valence offsets were compared with published measurements on 103 pairs, whatever face was measured, and the conduction offsets on 40, many of them derived from measured gaps. They were 0.91 and 0.93 eV off (root mean square). Half of the valence offsets were within 0.38 eV, but 19 missed by over 1 eV, and the worst by 3.9 eV. Sorted afterwards, those with a face that is said to be made neutral by a partly filled plane, or with a warning of a field, did no better than predicting no change, and those with a gap of over 6 eV were about 1.2 eV off. The work and the dipole are unchecked. About a fifth of the library was added after this comparison: most of its magnets, ordered alloys and semimetals, every crystal of over 24 atoms, and those with Pr, Nd or a noble gas.", "properties": {"valence offset": {"bar": "missed, with a mean error in a change of 0.92 eV, against a bar of 0.35 and 1.76 for predicting no change", "least_change_taken_as_resolved": "0.95 eV"}, "conduction offset": {"bar": "missed, with a mean error in a change of 0.70 eV, against a bar of 0.35 and 1.42 for predicting no change", "least_change_taken_as_resolved": "0.95 eV"}}}, "known_limit": "Where our DFT code holds a lanthanide's 4f shell in the core, it uses pslibrary's PAW files with an added f projector. That projector was set by agreement with VASP, so a repeat in VASP isn't wholly independent.", "warnings": ["The 4f electrons of Gd are held in the core, as for a trivalent atom, by pslibrary's PAW files with an added f projector that was set by agreement with VASP.", "Only those faces of SrSiO₃ that have small cells were tried, so it may have one of lower energy.", "Nothing tests how far the two crystals would react in time, or whether this interface could be grown. Other faces, endings or oxygen contents can give very different values."], "caution": "Some of these results are doubtful; see the notes after them.", "substrate": {"formula": "SrSiO3", "space_group": "C2/c", "lattice_lengths_A": [12.29, 7.119, 10.878], "face": "(11-1)", "cells_in_the_ending": 1, "outer_planes_before_relaxing": "O, SiO₂ at 1.2 Å, Sr₂ at 1.6 Å, O₂ at 2.0 Å (the cut goes through a plane of SrSiO₃, and leaves it partly filled, with SrSiO₂)", "on_the_relaxed_bare_face": "each element's outermost atom lies at a depth of 0.0 Å for O, 0.9 Å for Si and 1.5 Å for Sr", "hse06_gap_eV": 6.46, "r2scan_rvv10_gap_without_spin_orbit_coupling_eV": 5.24, "spin_orbit_coupling_included": true, "bare_ionisation_energy_eV": 8.0, "bare_electron_affinity_eV": 1.54}, "film": {"formula": "Gd3GaO6", "space_group": "Cmc2_1", "lattice_lengths_A": [8.907, 11.164, 5.448], "face": "(110)", "cells_in_the_ending": 1, "outer_planes_before_relaxing": "O, GdO at 0.4 Å, GaO at 1.2 Å, GdO at 1.9 Å", "on_the_relaxed_bare_face": "each element's outermost atom lies at a depth of 0.0 Å for O, 0.3 Å for Gd and 0.8 Å for Ga", "note": "The lattice lengths are the unstrained crystal's, and the bare levels the strained film's.", "hse06_gap_eV": 5.33, "r2scan_rvv10_gap_without_spin_orbit_coupling_eV": 4.24, "spin_orbit_coupling_included": true, "bare_ionisation_energy_eV": 6.2, "bare_electron_affinity_eV": 0.87}, "fit": "2 cells of Gd₃GaO₆(110) on 1 of SrSiO₃(11-1), with [1-10] along [1-10], in 77.7 Å² and 240 atoms; the film is strained by +0.5% and −0.7% in the plane and +0.3% along its normal", "values": {"valence_offset_eV": 1.6, "conduction_offset_eV": 0.47, "work_of_separation_J_per_m2": 0.94, "shortest_distance_across_A": 2.28, "interface_dipole_eV": -0.2, "alignment": "staggered (type II), with the lower conduction edge in SrSiO₃ and the higher valence edge in Gd₃GaO₆"}, "standard_errors": {}, "definitions": {"valence_offset_eV": "The film's valence edge less the substrate's.", "conduction_offset_eV": "The film's conduction edge less the substrate's.", "work_of_separation_J_per_m2": "The energy to part the interface into two relaxed slabs, with the film still strained.", "shortest_distance_across_A": "The shortest distance between an atom of the substrate and one of the film.", "interface_dipole_eV": "How far joining raises the film's levels against the substrate's, from where a common vacuum level puts them."}, "search": ["the learned potential PET-MAD, with D3's dispersion, relaxed 32 placings, and has a work of separation of 1.02 J/m² for this one", "SrSiO₃ ends, before relaxing and in one cell of its face, in O, SiO₂ at 1.2 Å, Sr₂ at 1.6 Å, O₂ at 2.0 Å (the cut goes through a plane of SrSiO₃, and leaves it partly filled, with SrSiO₂)", "Gd₃GaO₆ ends, before relaxing and in one cell of its face, in O, GdO at 0.4 Å, GaO at 1.2 Å, GdO at 1.9 Å", "the potential has no spin, and was given Y in place of Gd"], "other_endings": [], "bonding": "shortest distance across 2.28 Å (Gd–O, the film's atom first); contacts within 1.17 times their covalent radii and 0.7 Å of both atoms' shortest: Gd–O 5.1 per nm² at 2.28–2.98 Å, O–Sr 3.9 per nm² at 2.44–2.59 Å, Ga–Sr 1.3 per nm² at 3.05 Å", "structure": {"cell_A": [[7.102, 0.0, 0.0], [-0.082, 10.942, 0.0], [0.0, 0.0, 57.6]], "symbols": "O O Si O Sr Sr O O O Si O Si O O Sr Sr O O Si O Si O O O Sr Sr O O Si O O Si O O Sr Sr O O O Si O Si O O Sr Sr O O Si O Si O O O Sr Sr O O Si O O Si O O Sr Sr O O O Si O Si O O Sr Sr O O Si O Si O O O Sr Sr O O Si O O Si O O Sr Sr O O O Si O Si O O Sr Sr O O Si O Si O O O Sr Sr O Si O O O Gd O Ga O Gd O O Gd O O Gd O O Gd O Ga O Gd O O Gd O Ga O Gd O O Gd O O Gd O O Gd O Ga O Gd O O Gd O Ga O Gd O O Gd O O Gd O O Gd O Ga O Gd O O Gd O Ga O Gd O O Gd O O Gd O O Gd O Ga O Gd O O Gd O Ga O Gd O O Gd O O Gd O O Gd O Ga O Gd O O Gd O Ga O Gd O O Gd O O Gd O O Gd O Ga O Gd O", "substrate_atoms": 120, "positions_from_the_learned_potential_A": [[2.87, 5.19, 6.59], [3.14, 7.92, 7.49], [3.39, 6.34, 7.52], [5.06, 6.26, 7.75], [5.39, 8.81, 8.11], [1.75, 3.68, 8.06], [0.52, 9.97, 8.35], [6.81, 4.49, 8.72], [2.73, 5.9, 9.04], [6.01, 5.82, 9.02], [0.78, 1.71, 9.25], [0.36, 0.18, 9.41], [6.7, 7.19, 9.52], [5.79, 0.22, 9.64], [1.84, 8.24, 9.7], [5.51, 2.8, 10.04], [5.0, 5.37, 10.27], [4.09, 9.21, 10.3], [3.35, 5.26, 10.42], [3.05, 3.68, 10.35], [4.75, 10.55, 10.87], [0.93, 10.63, 10.87], [4.06, 0.87, 11.44], [2.96, 6.24, 11.6], [1.94, 1.97, 11.79], [5.39, 7.4, 11.91], [5.78, 10.07, 12.09], [6.55, 2.96, 12.14], [0.34, 10.01, 12.31], [0.72, 8.47, 12.38], [6.49, 5.61, 13.16], [6.87, 4.06, 13.24], [0.76, 0.15, 13.44], [1.43, 4.02, 13.46], [1.82, 6.66, 13.66], [5.35, 1.15, 13.76], [4.26, 7.72, 14.05], [3.2, 2.25, 14.17], [6.24, 3.5, 14.67], [2.45, 3.55, 14.7], [4.22, 10.34, 15.1], [3.87, 8.79, 15.16], [3.14, 4.88, 15.24], [2.21, 8.69, 15.36], [5.37, 5.86, 15.63], [1.86, 0.39, 15.63], [1.43, 3.02, 15.91], [0.5, 6.83, 16.03], [6.87, 2.93, 16.11], [6.52, 1.38, 16.16], [1.19, 8.16, 16.57], [4.51, 8.21, 16.6], [0.44, 9.46, 17.1], [6.48, 4.0, 17.22], [5.39, 10.57, 17.51], [1.82, 5.06, 17.61], [2.21, 7.7, 17.81], [2.97, 0.62, 17.83], [3.87, 7.65, 18.03], [4.25, 6.1, 18.1], [2.92, 3.27, 18.86], [3.31, 1.72, 18.93], [4.21, 8.75, 19.14], [4.96, 1.67, 19.15], [5.35, 4.31, 19.36], [1.7, 9.75, 19.46], [0.69, 5.37, 19.75], [6.65, 10.85, 19.87], [2.67, 1.16, 20.37], [5.98, 1.21, 20.4], [0.65, 8.0, 20.8], [0.3, 6.44, 20.86], [6.67, 2.54, 20.94], [5.75, 6.35, 21.05], [1.8, 3.51, 21.33], [5.31, 8.99, 21.33], [4.96, 0.68, 21.61], [4.03, 4.49, 21.73], [3.3, 0.58, 21.8], [2.87, 9.97, 21.86], [4.73, 5.82, 22.27], [0.94, 5.87, 22.29], [3.97, 7.12, 22.79], [2.92, 1.66, 22.92], [1.82, 8.22, 23.21], [5.35, 2.71, 23.3], [5.74, 5.35, 23.51], [6.42, 9.22, 23.53], [0.3, 5.31, 23.73], [0.68, 3.76, 23.8], [6.49, 0.91, 24.53], [6.77, 10.31, 24.63], [0.64, 6.41, 24.83], [1.31, 10.2, 24.86], [1.78, 1.95, 25.04], [5.22, 7.43, 25.14], [4.46, 3.11, 25.56], [3.06, 8.48, 25.69], [6.13, 9.77, 26.09], [2.32, 9.83, 26.14], [4.2, 5.7, 26.63], [3.93, 4.12, 26.66], [3.12, 0.24, 26.5], [2.28, 3.92, 26.68], [5.32, 1.12, 26.98], [1.75, 6.6, 26.92], [1.32, 9.41, 27.42], [0.42, 2.17, 27.36], [6.76, 9.21, 27.54], [6.53, 7.63, 27.47], [1.21, 3.46, 27.87], [4.47, 3.66, 28.18], [0.5, 4.84, 28.22], [6.24, 10.13, 28.71], [5.69, 5.9, 28.77], [1.34, 0.53, 29.22], [2.14, 2.9, 29.11], [3.75, 2.74, 29.38], [4.25, 1.24, 29.2], [4.05, 3.36, 30.81], [5.3, 3.5, 51.01], [3.27, 2.76, 50.74], [1.33, 3.65, 50.76], [6.86, 2.81, 50.28], [6.96, 6.49, 49.96], [5.18, 5.27, 49.39], [3.24, 6.54, 49.49], [3.45, 3.87, 48.93], [1.51, 5.09, 48.85], [6.68, 3.78, 48.6], [5.3, 6.49, 47.5], [3.29, 7.8, 47.32], [1.41, 6.55, 47.11], [1.7, 3.81, 46.82], [6.96, 2.57, 46.71], [4.92, 3.64, 46.1], [5.08, 5.47, 45.97], [3.6, 6.44, 45.36], [1.66, 5.29, 45.23], [6.42, 6.24, 44.9], [0.01, 3.5, 44.34], [4.79, 2.58, 44.02], [2.82, 3.72, 43.89], [1.35, 2.74, 43.27], [1.54, 6.39, 43.11], [6.6, 5.33, 42.54], [4.74, 6.56, 42.37], [5.04, 3.82, 42.14], [3.11, 5.05, 41.84], [1.09, 3.7, 41.68], [6.89, 6.45, 40.57], [4.87, 7.8, 40.42], [2.97, 6.55, 40.13], [3.27, 3.82, 39.9], [1.43, 2.54, 39.72], [6.52, 3.63, 39.15], [6.66, 5.47, 38.99], [5.18, 6.44, 38.37], [3.23, 5.29, 38.24], [0.89, 6.24, 37.91], [1.59, 3.5, 37.36], [6.37, 2.58, 37.03], [4.4, 3.72, 36.91], [2.91, 2.73, 36.3], [3.08, 6.4, 36.18], [1.11, 5.33, 35.47], [6.37, 6.59, 35.44], [6.66, 3.83, 35.24], [4.75, 5.08, 35.06], [2.66, 3.73, 34.76], [1.18, 6.47, 33.49], [6.42, 7.86, 33.43], [4.48, 6.64, 33.44], [4.86, 3.86, 33.23], [2.96, 2.54, 32.83], [1.08, 3.71, 32.29], [1.08, 5.49, 31.84], [6.52, 6.08, 31.15], [4.58, 5.32, 31.75], [2.66, 6.28, 31.17], [5.25, 8.97, 51.01], [3.23, 8.23, 50.74], [1.29, 9.12, 50.76], [6.82, 8.28, 50.28], [7.0, 1.02, 49.96], [5.14, 10.74, 49.39], [3.28, 1.07, 49.49], [3.4, 9.34, 48.93], [1.46, 10.56, 48.85], [6.64, 9.26, 48.6], [5.34, 1.02, 47.5], [3.33, 2.33, 47.32], [1.45, 1.08, 47.11], [1.66, 9.28, 46.82], [6.92, 8.04, 46.71], [4.88, 9.12, 46.1], [5.12, 0.0, 45.97], [3.64, 0.97, 45.36], [1.62, 10.76, 45.23], [6.46, 0.77, 44.9], [-0.03, 8.97, 44.34], [4.75, 8.06, 44.02], [2.78, 9.2, 43.89], [1.3, 8.21, 43.27], [1.58, 0.92, 43.11], [6.56, 10.8, 42.54], [4.78, 1.09, 42.37], [4.99, 9.29, 42.14], [3.07, 10.52, 41.84], [1.05, 9.17, 41.68], [6.93, 0.98, 40.57], [4.91, 2.33, 40.42], [3.01, 1.08, 40.13], [3.23, 9.29, 39.9], [1.39, 8.01, 39.72], [6.48, 9.1, 39.15], [6.7, 0.0, 38.99], [5.22, 0.97, 38.37], [3.19, 10.76, 38.24], [0.93, 0.77, 37.91], [1.55, 8.97, 37.36], [6.33, 8.06, 37.03], [4.35, 9.2, 36.91], [2.9, 8.22, 36.3], [3.14, 0.91, 36.15], [1.0, 10.79, 35.6], [6.33, 1.09, 35.42], [6.5, 9.32, 35.1], [4.63, 10.58, 34.8], [2.65, 9.22, 34.74], [1.41, 1.04, 33.73], [6.57, 2.41, 33.44], [4.7, 1.12, 33.14], [4.71, 9.27, 32.59], [2.8, 8.01, 32.82], [0.91, 9.11, 32.34], [1.1, 10.91, 32.22], [6.91, 0.85, 31.36], [4.89, 0.04, 31.19], [2.68, 0.49, 31.28]], "relaxed_positions_A": [[2.87, 5.19, 6.59], [3.14, 7.92, 7.49], [3.39, 6.34, 7.52], [5.06, 6.26, 7.75], [5.39, 8.81, 8.11], [1.75, 3.68, 8.06], [0.52, 9.97, 8.35], [6.81, 4.49, 8.72], [2.73, 5.9, 9.04], [6.01, 5.82, 9.02], [0.78, 1.71, 9.25], [0.36, 0.18, 9.41], [6.7, 7.19, 9.52], [5.79, 0.22, 9.64], [1.84, 8.24, 9.7], [5.51, 2.8, 10.04], [5.0, 5.37, 10.27], [4.09, 9.21, 10.3], [3.35, 5.26, 10.42], [3.05, 3.68, 10.35], [4.75, 10.55, 10.87], [0.93, 10.63, 10.87], [4.06, 0.87, 11.44], [2.96, 6.24, 11.6], [1.94, 1.97, 11.79], [5.39, 7.4, 11.91], [5.78, 10.07, 12.09], [6.55, 2.96, 12.14], [0.34, 10.01, 12.31], [0.72, 8.47, 12.38], [6.49, 5.61, 13.16], [6.87, 4.06, 13.24], [0.76, 0.15, 13.44], [1.43, 4.02, 13.46], [1.82, 6.66, 13.66], [5.35, 1.15, 13.76], [4.26, 7.72, 14.05], [3.2, 2.25, 14.17], [6.24, 3.5, 14.67], [2.45, 3.55, 14.7], [4.22, 10.34, 15.1], [3.87, 8.79, 15.16], [3.14, 4.88, 15.24], [2.21, 8.69, 15.36], [5.37, 5.86, 15.63], [1.86, 0.39, 15.63], [1.43, 3.02, 15.91], [0.5, 6.83, 16.03], [6.87, 2.93, 16.11], [6.52, 1.38, 16.16], [1.19, 8.16, 16.57], [4.51, 8.21, 16.6], [0.44, 9.46, 17.1], [6.48, 4.0, 17.22], [5.39, 10.57, 17.51], [1.82, 5.06, 17.61], [2.21, 7.7, 17.81], [2.97, 0.62, 17.83], [3.87, 7.65, 18.03], [4.25, 6.1, 18.1], [2.92, 3.27, 18.86], [3.31, 1.72, 18.93], [4.21, 8.75, 19.14], [4.96, 1.67, 19.15], [5.35, 4.31, 19.36], [1.7, 9.75, 19.46], [0.69, 5.37, 19.75], [6.65, 10.85, 19.87], [2.67, 1.16, 20.37], [5.98, 1.21, 20.4], [0.65, 8.0, 20.8], [0.3, 6.44, 20.86], [6.67, 2.54, 20.94], [5.75, 6.35, 21.05], [1.8, 3.51, 21.33], [5.31, 8.99, 21.33], [4.96, 0.68, 21.61], [4.03, 4.49, 21.73], [3.3, 0.58, 21.8], [2.87, 9.97, 21.86], [4.73, 5.82, 22.27], [0.94, 5.87, 22.29], [3.97, 7.12, 22.79], [2.92, 1.66, 22.92], [1.82, 8.22, 23.21], [5.35, 2.71, 23.3], [5.74, 5.35, 23.51], [6.42, 9.22, 23.53], [0.3, 5.31, 23.73], [0.68, 3.76, 23.8], [6.51, 0.92, 24.5], [6.78, 10.32, 24.62], [0.65, 6.41, 24.82], [1.32, 10.21, 24.83], [1.79, 1.95, 25.05], [5.24, 7.44, 25.15], [4.49, 3.13, 25.56], [3.06, 8.47, 25.65], [6.15, 9.8, 26.08], [2.35, 9.84, 26.09], [4.21, 5.73, 26.63], [3.95, 4.14, 26.65], [3.19, 0.25, 26.4], [2.3, 3.94, 26.66], [5.34, 1.15, 26.98], [1.77, 6.62, 26.92], [1.35, 9.46, 27.39], [0.46, 2.17, 27.33], [6.8, 9.24, 27.52], [6.56, 7.66, 27.46], [1.21, 3.48, 27.85], [4.47, 3.67, 28.18], [0.46, 4.85, 28.14], [6.26, 10.16, 28.7], [5.7, 5.95, 28.78], [1.34, 0.56, 29.26], [2.13, 2.96, 29.11], [3.74, 2.74, 29.37], [4.16, 1.22, 29.14], [4.07, 3.29, 30.81], [5.28, 3.52, 51.11], [3.25, 2.77, 50.83], [1.31, 3.66, 50.86], [6.84, 2.83, 50.37], [6.94, 6.5, 50.06], [5.16, 5.29, 49.48], [3.22, 6.55, 49.58], [3.43, 3.88, 49.02], [1.49, 5.11, 48.94], [6.66, 3.8, 48.7], [5.28, 6.5, 47.6], [3.27, 7.81, 47.42], [1.39, 6.56, 47.21], [1.68, 3.83, 46.92], [6.94, 2.58, 46.81], [4.9, 3.66, 46.2], [5.06, 5.49, 46.07], [3.58, 6.46, 45.45], [1.64, 5.3, 45.32], [6.4, 6.25, 44.99], [-0.01, 3.51, 44.44], [4.77, 2.6, 44.11], [2.8, 3.74, 43.99], [1.33, 2.75, 43.36], [1.52, 6.4, 43.2], [6.58, 5.34, 42.64], [4.72, 6.58, 42.46], [5.02, 3.83, 42.23], [3.09, 5.06, 41.94], [1.07, 3.71, 41.78], [6.87, 6.47, 40.67], [4.85, 7.82, 40.51], [2.95, 6.57, 40.22], [3.25, 3.84, 39.99], [1.41, 2.56, 39.81], [6.5, 3.65, 39.24], [6.64, 5.49, 39.08], [5.16, 6.46, 38.47], [3.21, 5.3, 38.34], [0.87, 6.25, 38.01], [1.57, 3.51, 37.45], [6.35, 2.6, 37.12], [4.38, 3.74, 37.0], [2.89, 2.75, 36.38], [3.08, 6.43, 36.23], [1.1, 5.35, 35.55], [6.35, 6.61, 35.48], [6.63, 3.84, 35.29], [4.72, 5.09, 35.11], [2.64, 3.71, 34.82], [1.19, 6.46, 33.51], [6.41, 7.86, 33.48], [4.46, 6.63, 33.44], [4.84, 3.86, 33.25], [2.96, 2.53, 32.86], [1.08, 3.74, 32.29], [1.09, 5.51, 31.84], [6.55, 6.11, 31.13], [4.59, 5.31, 31.73], [2.66, 6.29, 31.13], [5.23, 8.99, 51.11], [3.21, 8.25, 50.83], [1.27, 9.13, 50.86], [6.8, 8.3, 50.37], [6.98, 1.03, 50.06], [5.12, 10.76, 49.48], [3.26, 1.08, 49.58], [3.38, 9.35, 49.02], [1.44, 10.58, 48.94], [6.62, 9.27, 48.7], [5.32, 1.03, 47.6], [3.31, 2.34, 47.42], [1.43, 1.09, 47.21], [1.64, 9.3, 46.92], [6.9, 8.06, 46.81], [4.86, 9.13, 46.2], [5.1, 0.02, 46.07], [3.62, 0.98, 45.45], [1.6, 10.77, 45.32], [6.44, 0.78, 44.99], [-0.05, 8.98, 44.44], [4.73, 8.07, 44.11], [2.76, 9.21, 43.99], [1.28, 8.22, 43.36], [1.56, 0.93, 43.2], [6.54, 10.81, 42.64], [4.76, 1.1, 42.46], [4.97, 9.3, 42.23], [3.05, 10.53, 41.94], [1.03, 9.18, 41.78], [6.91, 1.0, 40.67], [4.89, 2.34, 40.51], [2.99, 1.09, 40.22], [3.21, 9.31, 39.99], [1.37, 8.03, 39.81], [6.46, 9.12, 39.24], [6.68, 0.02, 39.08], [5.2, 0.98, 38.47], [3.17, 10.77, 38.34], [0.91, 0.78, 38.01], [1.53, 8.98, 37.45], [6.31, 8.07, 37.12], [4.33, 9.21, 37.0], [2.88, 8.25, 36.38], [3.14, 0.94, 36.2], [0.99, 10.8, 35.69], [6.32, 1.11, 35.46], [6.47, 9.33, 35.17], [4.6, 10.59, 34.84], [2.62, 9.2, 34.8], [1.43, 1.02, 33.76], [6.58, 2.42, 33.49], [4.73, 1.12, 33.13], [4.7, 9.29, 32.63], [2.79, 8.04, 32.83], [0.86, 9.13, 32.33], [1.09, 10.91, 32.25], [6.95, 0.89, 31.34], [4.91, 0.05, 31.18], [2.68, 0.46, 31.29]], "largest_force_eV_per_A": 0.013}, "notes_on_the_results": {"warnings": ["SrSiO₃'s bare levels, and so the dipole, are those of its partly filled plane, and may be far from a real surface's. So may the line-up, where the crystals hardly bond."]}, "run_times": ["structure search with the learned potential PET-MAD and D3 (240 atoms): 636 s on 16 vCPUs (AMD EPYC).", "r²SCAN+rVV10 potentials and edges of a bulk crystal in our DFT code (30 atoms): 16 s on 16 vCPUs (AMD EPYC).", "HSE06 band edges of a bulk crystal in our DFT code (30 atoms): 9 s on 60 vCPUs (AMD EPYC).", "r²SCAN+rVV10 potentials and edges of a bulk crystal in our DFT code (20 atoms): 8 s on 16 vCPUs (AMD EPYC).", "HSE06 band edges of a bulk crystal in our DFT code (20 atoms): 67 s on 60 vCPUs (AMD EPYC).", "r²SCAN+rVV10 relaxation of a slab in our DFT code, 3 runs (120 to 240 atoms): 622 to 5,051 s each on 16 vCPUs (Intel Xeon).", "r²SCAN+rVV10 single point of a slab in our DFT code, 2 runs (120 to 240 atoms): 290 to 1,507 s each on 16 vCPUs (Intel Xeon).", "r²SCAN+rVV10 relaxation of a slab in our DFT code (120 atoms): 115 s on 16 vCPUs (Intel Xeon).", "r²SCAN+rVV10 single point of a slab in our DFT code (120 atoms): 89 s on 16 vCPUs (Intel Xeon)."]}